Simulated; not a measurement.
{"series": "Adsorption of SiMe3(NMe2) on the hydroxylated (100) faces of Si and Ge", "what_changes": "the share of Ge", "about": "These values are gathered from the members' own records, and the series may have further members that aren't given here. A pair of members is compared in the methods that have both. The methods disagree on it if two put it in opposite orders, each by more than any stated margin, and it's otherwise too close to tell if one is within that margin. Signs are counted likewise. A percentage is null where the mean size is within the margin. Agreement between methods doesn't show that they're right.", "quantities": [{"quantity": "adsorption energy, in eV", "methods_and_checks": ["Plane-wave PAW DFT, with one adsorbate in a periodic slab's cell. A learned potential proposed the poses, r²SCAN+rVV10 relaxed the best, and the other functionals took its lowest structure, which they relaxed again on metals and left as it was elsewhere, so another form may be lower in them. Each value is for the lowest structure found in which the adsorbate stays whole, counted from the clean slab and the free adsorbate, and is negative for binding. A member that reacted in every start, or in effect in its lowest structure, is missing. Reactions weren't searched for and no barrier was calculated, so a member with no remark on a lower product may be only metastable too. Members can also differ in their cell, as each one's coverage shows, and unlike surfaces in their slab's thickness and in how fully they're ended."], "members": [{"member": "Si(100)-(2×1), with one OH and one H on each dimer, and every OH on the same side of the row", "note": "0.8 per nm²; hydrogen-bonded; counted from a metastable form of the clean slab; its class is unchecked against measurements", "r²SCAN+rVV10": -0.82, "rev-vdW-DF2": -0.82, "RPBE-D3": -0.77, "HSE06-D3": -0.85, "ωB97M-V": -0.79}, {"member": "Si₀.₅Ge₀.₅(100), with OH on each dimer's Si and H on its Ge, on alternate sides of the row", "note": "0.8 per nm²; hydrogen-bonded; its class is unchecked against measurements", "r²SCAN+rVV10": -0.86, "rev-vdW-DF2": -0.83, "RPBE-D3": -0.83, "HSE06-D3": -0.9, "ωB97M-V": -0.83}, {"member": "Ge(100)-(2×1), with one OH and one H on each dimer, and every OH on the same side of the row", "note": "0.8 per nm²; hydrogen-bonded; its class is unchecked against measurements", "r²SCAN+rVV10": -0.84, "rev-vdW-DF2": -0.82, "RPBE-D3": -0.77, "HSE06-D3": -0.87, "ωB97M-V": -0.79}], "agreement": {"margin": 0.05, "all methods": {"on_each_member's_sign": {"agree": 3, "disagree": 0}, "on_each_pair's_order": {"agree": 0, "disagree": 0, "too_close_to_tell": 3}}, "rev-vdW-DF2 against r²SCAN+rVV10": {"on_each_member's_sign": {"agree": 3, "disagree": 0}, "on_each_pair's_order": {"agree": 0, "disagree": 0, "too_close_to_tell": 3}, "mean_difference": 0.0167, "mean_absolute_difference_as_percent_of_the_mean_size": 2.0, "mean_absolute_difference_in_changes_between_members_as_percent_of_their_mean_size": null}, "RPBE-D3 against r²SCAN+rVV10": {"on_each_member's_sign": {"agree": 3, "disagree": 0}, "on_each_pair's_order": {"agree": 0, "disagree": 0, "too_close_to_tell": 3}, "mean_difference": 0.05, "mean_absolute_difference_as_percent_of_the_mean_size": 6.0, "mean_absolute_difference_in_changes_between_members_as_percent_of_their_mean_size": null}, "HSE06-D3 against r²SCAN+rVV10": {"on_each_member's_sign": {"agree": 3, "disagree": 0}, "on_each_pair's_order": {"agree": 0, "disagree": 0, "too_close_to_tell": 3}, "mean_difference": -0.0333, "mean_absolute_difference_as_percent_of_the_mean_size": 4.0, "mean_absolute_difference_in_changes_between_members_as_percent_of_their_mean_size": null}, "ωB97M-V against r²SCAN+rVV10": {"on_each_member's_sign": {"agree": 3, "disagree": 0}, "on_each_pair's_order": {"agree": 0, "disagree": 0, "too_close_to_tell": 3}, "mean_difference": 0.0367, "mean_absolute_difference_as_percent_of_the_mean_size": 4.4, "mean_absolute_difference_in_changes_between_members_as_percent_of_their_mean_size": null}}}]}